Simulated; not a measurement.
{"property": "local vibrational modes of a defect", "host": "β-Si₃N₄", "formula": "Si3N4", "defect": "C on a site of N paired with P on a site of Si", "symbol": "C_N–P_Si", "charge": "+1", "space_group_of_the_host": "P6_3/m", "series": ["Local modes of C on a site of N paired with another defect, in β-Si₃N₄", "Local modes of C_N–P_Si in β-Si₃N₄, by charge", "Local modes of C_N–P_Si(+1) across hosts"], "method": "Every value is calculated by DFT, and not measured, in the plane-wave PAW program VASP 6.6.1, and is in the meta-GGA r²SCAN unless it's under another method's name. The cell has 84 sites, on the lattice of r²SCAN in our DFT code, with one mean-value k-point, a cutoff of 500 eV and the PAW files C_GW_new, N_GW_new, P_GW and Si. Its charge has a uniform background, and its forces no correction for that. Each run began with a rough one in PBEsol, from neutral atoms, whose mismatch in charge can set off a BRMIX warning there. The form and spin that it starts from were the lowest at this charge in HSE06, in a search of many sites, shapes and spins in our DFT code, on an earlier build, in which this charge is stable for some Fermi levels. That leaves out states whose carrier spreads into the host's bands. Such a search misses a lower form in about 4% of cases. r²SCAN relaxed that start, and moved each light atom (P#2 and C#1) by ±0.02 Å along three axes. The other force constants began as the perfect supercell's in r²SCAN, with guessed springs for new bonds. Those that a local mode needs were then calculated, by further moves along it, until at least 95% of it lay along calculated moves. That analysis is by our own code. To compare methods, the screened hybrid HSE06 and the GGAs PBEsol and RPBE were each set to relax the defect in that cell, and to move one light atom there along its stiffest axis. All keep that one lattice. Each method's own would change its values. There is no dispersion term, spin–orbit coupling, temperature or zero-point expansion of the lattice.", "lab_check": "For modes of heavier atoms, r²SCAN passed a check against 45 measured lines in semiconductors, with none in an oxide. It found no mode for one. Its harmonic values of the rest were 2.0% off on average and 9% at worst, and its changes between defects in one host were 8% off, with the right sign in 269 of the 270 that were over 3%. HSE06 was about 2% off, and PBEsol and RPBE 3 to 4% too low. Over both H and heavier atoms, 45 isotope shifts were 4.6% off. Most of the measured lines were read in abstracts, reviews and tables, and no mode in a gap of the host's bands was among them.", "known_error": "In 95 defects in oxides, nitrides and other crystals with wide gaps, a cell of about twice this size changed local modes by 0.5% on average and 2.6% at most, but for one that relaxed otherwise. A 2×2×2 k-mesh changed those of about 120 defects by 0.2% on average and 3% at most. Harder PAW files at 950 eV changed 115 defects' modes by 0.5% on average and 7% at most. Moving every atom changed three defects' by at most 0.2%. A mode near a band's edge can count as local in one cell and not in another, and one can be missed if it's weakly localised, above all in a gap, or if it lies mostly on a displaced neighbour. Under 1,000 cm⁻¹ HSE06's values, which come from its forces, are now and then rough. ", "definitions": "A local mode here lies outside the perfect crystal's phonon bands (over 1% above their top, or in a gap and 2.5% clear of them), and has at least 30% of its kinetic energy on the light atoms and their neighbours. The defect's other atoms may have modes of their own, which are given apart, and only where they were calculated and lie over 2% above the bands. The point group is that of the atoms within about 3 Å of the defect, to 0.05 Å. Modes that it makes degenerate are given as one, at their mean, since the cell's shape and its k-points can split them, and can lower the point group too. Wavenumbers are harmonic unless they're called anharmonic, and are for each element's commonest isotope. Whether a mode shows in infrared absorption or Raman scattering isn't calculated. A light atom's force constants and own wavenumbers are with every other atom held, along its three principal axes, and aren't lines of a spectrum. Its quartiles are those of the wavenumbers among which its kinetic energy along that axis is shared once all atoms move. Inside the host's bands these are rough, since they rest mostly on the perfect crystal's force constants, and are no sharp lines. A small v is a vacancy.", "structure_in_r²SCAN": {"shape": "One C lies on a 3-fold site of N, with 1 P at 1.74 Å and 2 Si at 1.84 to 1.85 Å. One P lies on a 4-fold site of Si, with 3 N at 1.66 Å and 1 C at 1.74 Å. Those two atoms are 1.74 Å apart.", "point_group": "Cs", "atoms_Å": {"C#1": "0.000 0.000 0.000", "P#2": "1.593 0.704 -0.001", "N#3": "2.391 0.251 1.387", "N#4": "2.389 0.249 -1.389", "N#5": "1.422 2.358 -0.003", "Si#6": "-1.505 1.064 -0.003", "Si#7": "-0.238 -1.830 -0.002"}, "largest_force_left_eV/Å": 0.004}, "electrons_in_r²SCAN": {"net_spin_μB": 1, "moments_in_the_atoms'_spheres_μB": {"C#1": 0.42}, "least_gap_within_one_spin_at_the_k_point_eV": 1.87, "energies_of_other_net_spins_above_it_unrelaxed_eV": {"3 μB": 5.24}}, "top_of_the_host's_phonon_bands_in_r²SCAN": "1121 cm⁻¹, from the force constants of a perfect cell of 168 sites. Those lack the long-range field of the longest longitudinal optical waves, which may lie higher, or in a gap. Without that field a gap among the optical bands can also close, and a mode in it then isn't listed.", "local_modes": "In r²SCAN none was found about P#2 and C#1, whose motion is shared among the host's own modes, or only weakly localised.", "light_atoms_in_r²SCAN": [{"atom": "P#2", "neighbours_Å": {"N#5": 1.663, "N#4": 1.663, "N#3": 1.663, "C#1": 1.741}, "principal_axes": [{"axis": "-0.02 0.01 1.00", "force_constant_eV/Å²": 44.7, "own_wavenumber_cm⁻¹": 626, "quartiles_cm⁻¹": [350, 550, 710]}, {"axis": "-0.67 0.74 -0.02", "force_constant_eV/Å²": 42.8, "own_wavenumber_cm⁻¹": 613, "quartiles_cm⁻¹": [370, 520, 700]}, {"axis": "0.74 0.67 0.01", "force_constant_eV/Å²": 39.5, "own_wavenumber_cm⁻¹": 589, "quartiles_cm⁻¹": [330, 550, 670]}]}, {"atom": "C#1", "neighbours_Å": {"P#2": 1.741, "Si#6": 1.843, "Si#7": 1.846}, "principal_axes": [{"axis": "-0.94 -0.35 0.00", "force_constant_eV/Å²": 36.6, "own_wavenumber_cm⁻¹": 910, "quartiles_cm⁻¹": [940, 970, 1010]}, {"axis": "-0.35 0.94 0.00", "force_constant_eV/Å²": 33.1, "own_wavenumber_cm⁻¹": 866, "quartiles_cm⁻¹": [880, 920, 950]}, {"axis": "0.00 0.00 1.00", "force_constant_eV/Å²": 8.75, "own_wavenumber_cm⁻¹": 445, "quartiles_cm⁻¹": [360, 450, 490]}]}], "own_wavenumber_of_C#1_along_its_stiffest_axis": {"by_method_cm⁻¹": {"r²SCAN": 910, "HSE06": 914, "PBEsol": 916, "RPBE": 914}, "methods'_range_as_%_of_their_mean": 0.7}, "bonds_by_method_Å": {"mean from P#2 to N#5, N#4 and N#3": {"r²SCAN": 1.663, "HSE06": 1.661, "PBEsol": 1.668, "RPBE": 1.67}, "C#1–P#2": {"r²SCAN": 1.741, "HSE06": 1.745, "PBEsol": 1.734, "RPBE": 1.738}}, "host_crystal": {"primitive_cell_Å": ["0.0000 0.0000 -2.9061", "3.8027 -6.5865 0.0000", "-7.6055 0.0000 0.0000"], "supercell_matrices": {"84 sites": [[2, 1, 0], [2, -1, -1], [-2, 0, -1]]}}, "run_times": ["r²SCAN relaxation, force constants and local modes, in VASP, in the small cell (84 atoms): 1,411 s on 16 vCPUs (AMD EPYC).", "HSE06 relaxation and displacements, in VASP, in the small cell (84 atoms): 879 s on 32 vCPUs (AMD EPYC).", "PBEsol relaxation and displacements, in VASP, in the small cell (84 atoms): 406 s on 16 vCPUs (Intel Xeon).", "RPBE relaxation and displacements, in VASP, in the small cell (84 atoms): 503 s on 16 vCPUs (AMD EPYC).", "r²SCAN single point at another spin, in VASP, in the small cell (84 atoms): 119 s on 16 vCPUs (AMD EPYC)."]}